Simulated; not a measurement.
{"formula": "CaBi(BF4)F6", "space_group": "P2_1/c", "property": "effective masses", "method": {"name": "r²SCAN without spin–orbit coupling or phonons, as the bare bands' conductivity masses, averaged over each edge's carriers at 300 K", "program": "The DFT code and BoltzTraP2 26.3.1", "known_error": "We have no test on bands as narrow as its holes', whose masses depend strongly on the functional, and whose real carriers often hop as small polarons, while in our tests the electrons' masses of 12 semiconductors were 8% off HSE06's."}, "notes": ["A carrier's mass is the harmonic mean over directions.", "The distance to the next band is the least at one k-point, among the states within 0.1 eV of the edge.", "A density-of-states mass gives the effective density of states at 300 K, and can lie under the conductivity mass where a band isn't parabolic.", "Spin–orbit coupling on its heavy atoms can change the masses markedly.", "Values are capped at 50 mₑ. A heavier mass is only rough, and the interpolation's noise can make it far too light.", "Coordinates of k are in the reciprocal axes of the conventional cell.", "The remaining notes are on the crystal's structure and ground state.", "The gap of a halide in r²SCAN is typically 25 to 35% too narrow, by our tests."], "structure": {"cell": {"a": 8.467, "b": 9.575, "c": 8.942, "beta": 92.82}, "sites": [["Ca", "4e", 0.1785, 0.0243, 0.2815], ["Bi", "4e", 0.3318, 0.0616, 0.7364], ["B", "4e", 0.0582, 0.7327, 0.5024], ["F", "4e", 0.0171, 0.1514, 0.1097], ["F", "4e", 0.0565, 0.1954, 0.4195], ["F", "4e", 0.0931, 0.0558, 0.7067], ["F", "4e", 0.1447, 0.6452, 0.6006], ["F", "4e", 0.1597, 0.6705, 0.9399], ["F", "4e", 0.3235, 0.2278, 0.2312], ["F", "4e", 0.3201, 0.0732, 0.9568], ["F", "4e", 0.3393, 0.068, 0.5113], ["F", "4e", 0.3381, 0.6438, 0.2382], ["F", "4e", 0.4295, 0.5686, 0.7497]], "relaxed_in": "r²SCAN", "starting_structure": "a guess, made by putting other elements into another crystal's structure, and relaxing or resizing it with learned potentials"}, "values": {"electron_mass_mₑ": 1.8, "electron_masses_by_direction_mₑ": {"along b": 1.7, "at 4° from the normal to the ab plane": 1.7, "at 4° from a": 2.0}, "electron_density_of_states_mass_mₑ": 1.7, "effective_density_of_conduction_states_at_300_K_per_cm3": 5.4e+19, "conduction_bottom_at": "Γ", "distance_to_the_next_conduction_band_eV": 0.22, "hole_mass_mₑ": 28, "hole_masses_by_direction_mₑ": {"along c": 18, "along b": 20, "normal to the bc plane": "over 50"}, "hole_density_of_states_mass_mₑ": 15, "effective_density_of_valence_states_at_300_K_per_cm3": 1.4e+21, "valence_top_at": "zone-boundary point k = (0.5, 0, 0)", "distance_to_the_next_valence_band_eV": 0.0}, "ground_state": {"method": "r²SCAN", "program": "dft", "energy_above_hull_meV_per_atom": 0, "magnetic_order": "none"}, "notes_on_the_results": {"notes": ["The valence band comes within 0.02 eV of its top at Γ too.", "Holes, whose edge lies at the zone-boundary point k = (0.5, 0, 0): 17.9 mₑ along c, 20.2 along b and 480 normal to the bc plane, with a harmonic mean of 27.9. Their band comes within 0.02 eV of that edge at Γ, where the gap counts as direct. Their density-of-states mass, with all bands and valleys, is 14.7 mₑ. At the edge's own wavevector, the next band lies 0.09 eV lower. Among the states within 0.1 eV of the edge, that vertical distance falls to zero."]}, "run_times": {"this_property": ["r²SCAN single point with band energies, 6 runs (52 atoms, 16 k-points): from 13 s (bands at 1 k-point) to 1.9 min (bands at 320 k-points) on 16 vCPUs (AMD EPYC), summing to 6.1 min.", "BoltzTraP2, band interpolation and Boltzmann transport (52 atoms, 28 bands, 233 irreducible k-points): 6 s on 4 vCPUs (Intel Xeon).", "Together these used 99 vCPU-minutes."]}}